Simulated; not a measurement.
{"series": "Reactions of Ir(MeCp)(cod) in the gas: exchange at Ir–MeCp", "what_changes": "the other molecule", "about": "These values are gathered from the members' own records, and the series may have further members that aren't given here. A pair of members is compared in the methods that have both. The methods disagree on it if two put it in opposite orders, each by more than any stated margin, and it's otherwise too close to tell if one is within that margin. Signs are counted likewise. A percentage is null where the mean size is within the margin. Agreement between methods doesn't show that they're right.", "quantities": [{"quantity": "the reaction's enthalpy at 298 K, in kJ/mol", "methods_and_checks": ["Single points in def2-TZVPD in PySCF, on ωB97X-D3(BJ) structures (or in a few cases ωB97X-V's) that the learned potential OrbMol-v2 proposed, with harmonic thermal terms. Each is one reaction of free molecules in the gas, which was listed by rule, and the pair may react faster in another way. Against measurements on small molecules, ωB97M-V missed three of our five marks. Its reaction enthalpies are off by 7 kJ/mol on average (8%) in 27 cases with no transition metal, which passed, and by 20 (24%) in 14 with one, which missed. Its 16 rates of abstraction are off threefold on average, which passed. Its 12 other rates are off twentyfold, and their changes between like cases by 106%, which missed. The worst are its only two of transition metals: Ti(NMe2)4 with NH3 is ten million times too slow, for no known reason, and Fe(CO)4 with H2, which changes spin, 20,000 times too fast. Its 20 activation energies are off by 7 kJ/mol (42%), which missed. In that order CCSD(T), which lacks that Ti case, is off by 6%, 16%, elevenfold, eightfold and 21%. Four more cases have no calculated rate. Nearly all the rates are of silanes and germanes, and none is of Mo, W, Ru, Rh or Ir, nor of an exchange between centres, a silylation, an addition to an oxo or a transfer of O."], "members": [{"member": "Ir(MeCp)(cod) + Al(CH3)3 → Ir(CH3)(cod) + Al(MeCp)(CH3)2 (MeCp is methylcyclopentadienyl, C6H7) (cod is 1,5-cyclooctadiene, C8H12)", "note": "Its own record has doubts.", "ωB97M-V": 183.3, "PW6B95-D3(BJ)": 166.3, "PBE0-D3(BJ)": 171.8, "r²SCAN-D4": 159.8}, {"member": "Ir(MeCp)(cod) + AlCl3 → Ir(cod)Cl + Al(MeCp)Cl2 (MeCp is methylcyclopentadienyl, C6H7) (cod is 1,5-cyclooctadiene, C8H12)", "note": "Its own record has doubts.", "ωB97M-V": 160.3, "PW6B95-D3(BJ)": 139.3, "PBE0-D3(BJ)": 144.0, "r²SCAN-D4": 137.9}, {"member": "Ir(MeCp)(cod) + AlH3 → IrH(cod) + AlH2(MeCp) (MeCp is methylcyclopentadienyl, C6H7) (cod is 1,5-cyclooctadiene, C8H12)", "note": "Its own record has doubts.", "ωB97M-V": 151.8, "PW6B95-D3(BJ)": 134.5, "PBE0-D3(BJ)": 139.0, "r²SCAN-D4": 126.5}, {"member": "Ir(MeCp)(cod) + CH3OH → Ir(CH3O)(cod) + MeCpH (MeCp is methylcyclopentadienyl, C6H7) (cod is 1,5-cyclooctadiene, C8H12)", "note": "Its own record has doubts.", "ωB97M-V": 195.6, "PW6B95-D3(BJ)": 186.7, "PBE0-D3(BJ)": 187.5, "r²SCAN-D4": 166.1}, {"member": "Ir(MeCp)(cod) + HCOOH → Ir(HCOO)(cod) + MeCpH (MeCp is methylcyclopentadienyl, C6H7) (cod is 1,5-cyclooctadiene, C8H12)", "note": "Its own record has doubts.", "ωB97M-V": 92.9, "PBE0-D3(BJ)": 94.3, "r²SCAN-D4": 72.3}, {"member": "Ir(MeCp)(cod) + HCl → Ir(cod)Cl + MeCpH (MeCp is methylcyclopentadienyl, C6H7) (cod is 1,5-cyclooctadiene, C8H12)", "ωB97M-V": 112.7, "PW6B95-D3(BJ)": 101.6, "PBE0-D3(BJ)": 101.6, "r²SCAN-D4": 89.1}, {"member": "Ir(MeCp)(cod) + HI → Ir(cod)I + MeCpH (MeCp is methylcyclopentadienyl, C6H7) (cod is 1,5-cyclooctadiene, C8H12)", "ωB97M-V": 89.7, "PW6B95-D3(BJ)": 75.6, "PBE0-D3(BJ)": 74.3, "r²SCAN-D4": 66.5}, {"member": "Ir(MeCp)(cod) + N2H4 → Ir(NH2NH)(cod) + MeCpH (MeCp is methylcyclopentadienyl, C6H7) (cod is 1,5-cyclooctadiene, C8H12)", "ωB97M-V": 151.8, "PW6B95-D3(BJ)": 145.8, "PBE0-D3(BJ)": 144.8, "r²SCAN-D4": 125.9}, {"member": "Ir(MeCp)(cod) + SiH4 → Ir(SiH3)(cod) + MeCpH (MeCp is methylcyclopentadienyl, C6H7) (cod is 1,5-cyclooctadiene, C8H12)", "ωB97M-V": 209.3, "PW6B95-D3(BJ)": 197.6, "PBE0-D3(BJ)": 193.0, "r²SCAN-D4": 185.6}], "agreement": {"margin": 4.0, "all methods": {"on_each_member's_sign": {"agree": 9, "disagree": 0}, "on_each_pair's_order": {"agree": 33, "disagree": 1, "too_close_to_tell": 2}}, "PBE0-D3(BJ) against ωB97M-V": {"on_each_member's_sign": {"agree": 9, "disagree": 0}, "on_each_pair's_order": {"agree": 33, "disagree": 0, "too_close_to_tell": 3}, "mean_difference": -10.8, "mean_absolute_difference_as_percent_of_the_mean_size": 7.4, "mean_absolute_difference_in_changes_between_members_as_percent_of_their_mean_size": 12.3}, "r²SCAN-D4 against ωB97M-V": {"on_each_member's_sign": {"agree": 9, "disagree": 0}, "on_each_pair's_order": {"agree": 34, "disagree": 0, "too_close_to_tell": 2}, "mean_difference": -24.2, "mean_absolute_difference_as_percent_of_the_mean_size": 16.2, "mean_absolute_difference_in_changes_between_members_as_percent_of_their_mean_size": 5.4}, "PW6B95-D3(BJ) against ωB97M-V": {"on_each_member's_sign": {"agree": 8, "disagree": 0}, "on_each_pair's_order": {"agree": 26, "disagree": 1, "too_close_to_tell": 1}, "mean_difference": -13.4, "mean_absolute_difference_as_percent_of_the_mean_size": 8.5, "mean_absolute_difference_in_changes_between_members_as_percent_of_their_mean_size": 12.3}}}, {"quantity": "the enthalpy of the fastest path's highest saddle over the free reactants at 298 K, in kJ/mol", "methods_and_checks": ["Single points in def2-TZVPD in PySCF, on ωB97X-D3(BJ) structures (or in a few cases ωB97X-V's) that the learned potential OrbMol-v2 proposed, with harmonic thermal terms. Each is one reaction of free molecules in the gas, which was listed by rule, and the pair may react faster in another way. Against measurements on small molecules, ωB97M-V missed three of our five marks. Its reaction enthalpies are off by 7 kJ/mol on average (8%) in 27 cases with no transition metal, which passed, and by 20 (24%) in 14 with one, which missed. Its 16 rates of abstraction are off threefold on average, which passed. Its 12 other rates are off twentyfold, and their changes between like cases by 106%, which missed. The worst are its only two of transition metals: Ti(NMe2)4 with NH3 is ten million times too slow, for no known reason, and Fe(CO)4 with H2, which changes spin, 20,000 times too fast. Its 20 activation energies are off by 7 kJ/mol (42%), which missed. In that order CCSD(T), which lacks that Ti case, is off by 6%, 16%, elevenfold, eightfold and 21%. Four more cases have no calculated rate. Nearly all the rates are of silanes and germanes, and none is of Mo, W, Ru, Rh or Ir, nor of an exchange between centres, a silylation, an addition to an oxo or a transfer of O."], "members": [{"member": "Ir(MeCp)(cod) + Al(CH3)3 → Ir(CH3)(cod) + Al(MeCp)(CH3)2 (MeCp is methylcyclopentadienyl, C6H7) (cod is 1,5-cyclooctadiene, C8H12)", "note": "Its own record has doubts.", "ωB97M-V": 42.9, "PW6B95-D3(BJ)": 32.7, "PBE0-D3(BJ)": 30.4, "r²SCAN-D4": 16.8}, {"member": "Ir(MeCp)(cod) + AlH3 → IrH(cod) + AlH2(MeCp) (MeCp is methylcyclopentadienyl, C6H7) (cod is 1,5-cyclooctadiene, C8H12)", "note": "Its own record has doubts.", "ωB97M-V": 30.5, "PW6B95-D3(BJ)": 17.5, "PBE0-D3(BJ)": 16.6, "r²SCAN-D4": 10.2}, {"member": "Ir(MeCp)(cod) + CH3OH → Ir(CH3O)(cod) + MeCpH (MeCp is methylcyclopentadienyl, C6H7) (cod is 1,5-cyclooctadiene, C8H12)", "note": "Its own record has doubts.", "ωB97M-V": 113.1, "PW6B95-D3(BJ)": 110.6, "PBE0-D3(BJ)": 98.7, "r²SCAN-D4": 70.9}, {"member": "Ir(MeCp)(cod) + HCOOH → Ir(HCOO)(cod) + MeCpH (MeCp is methylcyclopentadienyl, C6H7) (cod is 1,5-cyclooctadiene, C8H12)", "note": "Its own record has doubts.", "ωB97M-V": 116.4, "PW6B95-D3(BJ)": 111.9, "PBE0-D3(BJ)": 99.6, "r²SCAN-D4": 71.2}, {"member": "Ir(MeCp)(cod) + HCl → Ir(cod)Cl + MeCpH (MeCp is methylcyclopentadienyl, C6H7) (cod is 1,5-cyclooctadiene, C8H12)", "ωB97M-V": 100.1, "PW6B95-D3(BJ)": 89.7, "PBE0-D3(BJ)": 87.5, "r²SCAN-D4": 75.2}, {"member": "Ir(MeCp)(cod) + HI → Ir(cod)I + MeCpH (MeCp is methylcyclopentadienyl, C6H7) (cod is 1,5-cyclooctadiene, C8H12)", "ωB97M-V": 64.3, "PW6B95-D3(BJ)": 53.6, "PBE0-D3(BJ)": 48.9, "r²SCAN-D4": 44.3}, {"member": "Ir(MeCp)(cod) + N2H4 → Ir(NH2NH)(cod) + MeCpH (MeCp is methylcyclopentadienyl, C6H7) (cod is 1,5-cyclooctadiene, C8H12)", "ωB97M-V": 135.3, "PW6B95-D3(BJ)": 128.1, "PBE0-D3(BJ)": 112.4, "r²SCAN-D4": 83.3}, {"member": "Ir(MeCp)(cod) + SiH4 → Ir(SiH3)(cod) + MeCpH (MeCp is methylcyclopentadienyl, C6H7) (cod is 1,5-cyclooctadiene, C8H12)", "ωB97M-V": 116.7, "PW6B95-D3(BJ)": 122.4, "PBE0-D3(BJ)": 100.7, "r²SCAN-D4": 100.3}], "agreement": {"margin": 4.0, "all methods": {"on_each_member's_sign": {"agree": 8, "disagree": 0}, "on_each_pair's_order": {"agree": 22, "disagree": 2, "too_close_to_tell": 4}}, "PW6B95-D3(BJ) against ωB97M-V": {"on_each_member's_sign": {"agree": 8, "disagree": 0}, "on_each_pair's_order": {"agree": 25, "disagree": 0, "too_close_to_tell": 3}, "mean_difference": -6.6, "mean_absolute_difference_as_percent_of_the_mean_size": 8.9, "mean_absolute_difference_in_changes_between_members_as_percent_of_their_mean_size": 15.1}, "PBE0-D3(BJ) against ωB97M-V": {"on_each_member's_sign": {"agree": 8, "disagree": 0}, "on_each_pair's_order": {"agree": 25, "disagree": 0, "too_close_to_tell": 3}, "mean_difference": -15.6, "mean_absolute_difference_as_percent_of_the_mean_size": 17.3, "mean_absolute_difference_in_changes_between_members_as_percent_of_their_mean_size": 7.9}, "r²SCAN-D4 against ωB97M-V": {"on_each_member's_sign": {"agree": 8, "disagree": 0}, "on_each_pair's_order": {"agree": 22, "disagree": 2, "too_close_to_tell": 4}, "mean_difference": -30.9, "mean_absolute_difference_as_percent_of_the_mean_size": 34.4, "mean_absolute_difference_in_changes_between_members_as_percent_of_their_mean_size": 34.8}}}]}